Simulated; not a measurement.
{"material": "Fm-3m Ag(111) on P-3m1 ZrS₂(0001)", "family": "metals on semiconductors and insulators", "design": {"substrate": "ZrS2", "film": "Ag", "fit": 1}, "method": "One abrupt interface between two stoichiometric slabs in vacuum, at 0 K, with the film strained to the substrate. Indices are on the axes of each space group's standard setting. Each crystal was relaxed beforehand in r²SCAN+rVV10 in VASP. The learned potential PET-MAD ranked its faces and endings, and with D3 chose the arrangement, and but for magnetic metals and some other magnets set the film's thinning and inner displacements and each slab's far face, which DFT holds as they are. r²SCAN+rVV10 in our DFT code (PAW, 480 eV, dipole correction) relaxed up to 6 Å on each side of the interface, and the same atoms of each slab alone, for up to three pairs of endings. The values are those of the pair with the highest work of separation less the cost of its two cuts, which is the potential's less what the bare slabs gain in DFT. Band edges are those of the unstrained bulk crystals in HSE06, plus any spin–orbit shift from r²SCAN in VASP, lined up by the atoms' potentials in each slab's middle, and followed to the interface along any field there.", "check_against_measurements": {"summary": "The barriers were compared with published measurements on 249 pairs, whatever face was measured and with a pair's two barriers related by its measured gap, and were 0.45 eV off for electrons and 0.53 for holes (root mean square), with the largest misses on wide gaps. Their differences between two substrates under one metal beat predicting none, though for electrons only narrowly without the gaps of over 5 eV, but those between two metals on one substrate didn't: they were 0.44 eV off against 0.38, though 70% of those measured at 0.2 eV or more had the right sign. The works were compared with those of 62 pairs, mostly from liquid drops on ceramics or glass and then raised by 28% (the median by which the solid metals' calculated surface energies exceed their liquids' measured surface tensions), and were 0.76 J/m² too high on average, most of all on nitrides, SiC and diamond, and their differences were worse than predicting none (1.04 against 0.54 J/m²). The dipole is unchecked. Where two metals' barriers were calculated to differ by 0.65 eV or more, the measured difference was typically a third of that, so a ranking of metals is the calculation's, and may not hold in real contacts. The 25 electron barriers that were calculated at 0.6 eV or less, with 1.5 eV or more for holes, were 0.5 eV too low on average. About a fifth of the library was added after this comparison: most of its magnets, ordered alloys and semimetals, every crystal of over 24 atoms, and those with Pr, Nd or a noble gas. Eleven electron barriers with those metals, seven of them Cr's, were then 0.77 eV off, or 0.43 without Cr on BN, which was 2.2 eV too low. Three more were stopped unfinished.", "properties": {"electron barrier": {"bar": "missed, with an error in a change of substrate of 0.63 eV, against a bar of 0.40 and 1.31 for predicting no change", "least_change_taken_as_resolved": "0.65 eV"}, "hole barrier": {"bar": "missed, with an error in a change of substrate of 0.80 eV, against a bar of 0.40 and 1.71 for predicting no change", "least_change_taken_as_resolved": "0.8 eV"}}, "failed": {"a barrier's change between two metals on one substrate": "an error of 0.44 eV, against a bar of 0.40 and 0.38 for predicting no change", "work of separation": "an error in a change of 1.04 J/m², against a bar of 0.45 and 0.54 for predicting no change"}}, "warnings": ["Nothing tests how far the two crystals would react in time, or whether this interface could be grown. Other faces, endings or oxygen contents can give very different values."], "caution": "Some of these results are doubtful; see the notes after them.", "substrate": {"formula": "ZrS2", "space_group": "P-3m1", "lattice_lengths_A": [3.678, 3.678, 5.856], "face": "(0001)", "cells_in_the_ending": 1, "outer_planes_before_relaxing": "S, Zr at 1.4 Å, S at 2.9 Å", "on_the_relaxed_bare_face": "each element's outermost atom lies at a depth of 0.0 Å for S and 1.4 Å for Zr", "hse06_gap_eV": 1.67, "r2scan_rvv10_gap_without_spin_orbit_coupling_eV": 1.17, "spin_orbit_coupling_included": true, "bare_ionisation_energy_eV": 6.84, "bare_electron_affinity_eV": 5.17}, "film": {"formula": "Ag", "space_group": "Fm-3m", "lattice_lengths_A": [4.083, 4.083, 4.083], "face": "(111)", "cells_in_the_ending": 1, "outer_planes_before_relaxing": "Ag, Ag at 2.4 Å", "note": "The lattice lengths are the unstrained crystal's, and the bare levels the strained film's.", "bare_work_function_eV": 4.67}, "fit": "7 cells of Ag(111) on 4 of ZrS₂(0001), with [3-1-2] along [11-20], in 46.9 Å² and 83 atoms; the film is strained by −3.7% and −3.7% in the plane and +3.1% along its normal", "values": {"electron_barrier_eV": 0.21, "hole_barrier_eV": 1.46, "work_of_separation_J_per_m2": 0.8, "shortest_distance_across_A": 2.62, "interface_dipole_eV": -0.71}, "standard_errors": {"electron_barrier_eV": 0.2, "hole_barrier_eV": 0.2, "interface_dipole_eV": 0.2}, "definitions": {"electron_barrier_eV": "The substrate's conduction edge less the Fermi level.", "hole_barrier_eV": "The Fermi level less the substrate's valence edge.", "work_of_separation_J_per_m2": "The energy to part the interface into two relaxed slabs, with the film still strained.", "shortest_distance_across_A": "The shortest distance between an atom of the substrate and one of the film.", "interface_dipole_eV": "How far joining raises the film's levels against the substrate's, from where a common vacuum level puts them.", "standard_errors": "Rough allowances for tied endings, a field in a slab, charge in r²SCAN's bands or a semimetal's gap on the k-mesh. They aren't statistical, and leave out the method's own error."}, "search": ["the learned potential PET-MAD, with D3's dispersion, relaxed 32 placings, and has a work of separation of 0.90 J/m² for this one", "ZrS₂ ends, before relaxing and in one cell of its face, in S, Zr at 1.4 Å, S at 2.9 Å"], "other_endings": [], "bonding": "shortest distance across 2.62 Å (Ag–S, the film's atom first); contacts within 1.17 times their covalent radii and 0.7 Å of both atoms' shortest: Ag–S 8.5 per nm² at 2.62–2.83 Å", "structure": {"cell_A": [[7.356, 0.0, 0.0], [-3.678, 6.37, 0.0], [0.0, 0.0, 46.08]], "symbols": "S Zr S S Zr S S Zr S S Zr S S Zr S S Zr S S Zr S S Zr S S Zr S S Zr S S Zr S S Zr S S Zr S S Zr S S Zr S S Zr S Ag Ag Ag Ag Ag Ag Ag Ag Ag Ag Ag Ag Ag Ag Ag Ag Ag Ag Ag Ag Ag Ag Ag Ag Ag Ag Ag Ag Ag Ag Ag Ag Ag Ag Ag", "substrate_atoms": 48, "positions_from_the_learned_potential_A": [[1.84, 1.05, 6.74], [3.67, 6.36, 8.18], [-0.0, 2.12, 9.61], [1.84, 1.06, 12.54], [0.0, 0.0, 13.98], [0.0, 2.12, 15.42], [1.84, 1.06, 18.39], [0.0, 0.0, 19.83], [0.0, 2.12, 21.27], [1.84, 1.06, 24.18], [3.67, 6.37, 25.59], [-0.02, 2.13, 27.08], [-0.0, 4.24, 6.74], [5.51, 3.17, 8.18], [-1.84, 5.3, 9.61], [0.0, 4.25, 12.54], [-1.84, 3.19, 13.98], [-1.84, 5.31, 15.42], [0.0, 4.25, 18.39], [-1.84, 3.19, 19.83], [-1.84, 5.31, 21.27], [0.01, 4.24, 24.17], [5.51, 3.18, 25.56], [-1.85, 5.3, 27.09], [5.52, 1.05, 6.74], [-0.0, 6.36, 8.18], [3.68, 2.12, 9.61], [5.52, 1.06, 12.54], [3.68, 0.0, 13.98], [3.68, 2.12, 15.42], [5.52, 1.06, 18.39], [3.68, 0.0, 19.83], [3.68, 2.12, 21.27], [5.51, 1.05, 24.17], [-0.0, 6.36, 25.59], [3.69, 2.12, 27.08], [3.68, 4.24, 6.74], [1.84, 3.17, 8.18], [1.84, 5.3, 9.61], [3.68, 4.25, 12.54], [1.84, 3.19, 13.98], [1.84, 5.31, 15.42], [3.68, 4.25, 18.39], [1.84, 3.19, 19.83], [1.84, 5.31, 21.27], [3.66, 4.25, 24.17], [1.84, 3.18, 25.6], [1.84, 5.31, 27.1], [4.8, 0.21, 39.34], [4.27, 1.72, 36.89], [3.22, 0.51, 34.48], [4.8, 0.21, 32.06], [4.27, 1.73, 29.66], [-1.51, 5.67, 39.34], [1.65, 0.81, 36.89], [-3.09, 5.97, 34.48], [-1.5, 5.67, 32.07], [1.65, 0.81, 29.69], [0.6, 3.85, 39.34], [0.07, 5.36, 36.89], [-0.98, 4.15, 34.48], [0.6, 3.85, 32.06], [0.07, 5.36, 29.65], [3.22, 4.76, 39.34], [2.7, 6.27, 36.89], [1.64, 5.06, 34.48], [3.23, 4.76, 32.07], [2.69, 6.27, 29.67], [5.33, 2.94, 39.34], [-2.56, 4.45, 36.89], [3.74, 3.24, 34.48], [5.33, 2.94, 32.05], [-2.54, 4.46, 29.66], [0.07, 1.12, 39.34], [-0.45, 2.63, 36.89], [5.85, 1.42, 34.48], [0.07, 1.11, 32.07], [-0.44, 2.62, 29.65], [2.7, 2.03, 39.34], [2.17, 3.54, 36.89], [1.12, 2.33, 34.48], [2.7, 2.03, 32.08], [2.18, 3.55, 29.67]], "relaxed_positions_A": [[1.84, 1.05, 6.74], [3.67, 6.36, 8.18], [-0.0, 2.12, 9.61], [1.84, 1.06, 12.54], [0.0, 0.0, 13.98], [0.0, 2.12, 15.42], [1.84, 1.06, 18.39], [0.0, 0.0, 19.83], [0.0, 2.12, 21.27], [1.83, 1.05, 24.2], [3.67, 6.36, 25.61], [-0.01, 2.12, 27.11], [-0.0, 4.24, 6.74], [5.51, 3.17, 8.18], [-1.84, 5.3, 9.61], [0.0, 4.25, 12.54], [-1.84, 3.19, 13.98], [-1.84, 5.31, 15.42], [0.0, 4.25, 18.39], [-1.84, 3.19, 19.83], [-1.84, 5.31, 21.27], [0.0, 4.24, 24.18], [5.51, 3.18, 25.59], [-1.85, 5.29, 27.13], [5.52, 1.05, 6.74], [-0.0, 6.36, 8.18], [3.68, 2.12, 9.61], [5.52, 1.06, 12.54], [3.68, 0.0, 13.98], [3.68, 2.12, 15.42], [5.52, 1.06, 18.39], [3.68, 0.0, 19.83], [3.68, 2.12, 21.27], [5.51, 1.04, 24.18], [-0.01, 6.36, 25.61], [3.68, 2.11, 27.11], [3.68, 4.24, 6.74], [1.84, 3.17, 8.18], [1.84, 5.3, 9.61], [3.68, 4.25, 12.54], [1.84, 3.19, 13.98], [1.84, 5.31, 15.42], [3.68, 4.25, 18.39], [1.84, 3.19, 19.83], [1.84, 5.31, 21.27], [3.67, 4.24, 24.18], [1.83, 3.18, 25.61], [1.84, 5.3, 27.14], [4.8, 0.18, 39.34], [4.27, 1.7, 36.9], [3.22, 0.49, 34.48], [4.8, 0.21, 32.06], [4.27, 1.74, 29.66], [-1.51, 5.64, 39.34], [1.65, 0.79, 36.9], [-3.09, 5.95, 34.48], [-1.5, 5.66, 32.08], [1.65, 0.81, 29.71], [0.59, 3.82, 39.34], [0.07, 5.34, 36.9], [-0.99, 4.13, 34.48], [0.6, 3.84, 32.06], [0.08, 5.36, 29.66], [3.22, 4.73, 39.34], [2.7, 6.25, 36.9], [1.64, 5.04, 34.48], [3.23, 4.76, 32.06], [2.69, 6.27, 29.65], [5.32, 2.91, 39.34], [-2.56, 4.43, 36.9], [3.74, 3.22, 34.48], [5.33, 2.94, 32.05], [-2.54, 4.47, 29.65], [0.07, 1.09, 39.34], [-0.46, 2.61, 36.9], [5.84, 1.4, 34.48], [0.07, 1.11, 32.07], [-0.44, 2.62, 29.65], [2.7, 2.0, 39.34], [2.17, 3.52, 36.9], [1.11, 2.31, 34.48], [2.7, 2.03, 32.08], [2.18, 3.55, 29.66]], "largest_force_eV_per_A": 0.026}, "notes_on_the_results": {"known_limit": "Against measurements of liquid metals on crystals with a gap, this method's works of separation did worse than predicting no change. They are those of ideal, clean faces, and can be many times the measured ones, above all on diamond, SiC and nitrides. ", "warnings": ["The Fermi level has reached r²SCAN's own conduction band, whose carriers hold it back, so the barriers are less sure. The edges are read just behind the relaxed atoms."]}, "run_times": ["structure search with the learned potential PET-MAD and D3 (83 atoms): 92 s on 16 vCPUs (AMD EPYC).", "r²SCAN+rVV10 potentials and edges of a bulk crystal in our DFT code (3 atoms): 11 s on 16 vCPUs (Intel Xeon).", "HSE06 band edges of a bulk crystal in our DFT code (3 atoms): 8 s on 16 vCPUs (AMD EPYC).", "r²SCAN+rVV10 relaxation of a slab in our DFT code, 3 runs (35 to 83 atoms): 28 to 299 s each on 16 vCPUs (Intel Xeon).", "r²SCAN+rVV10 single point of a slab in our DFT code, 3 runs (35 to 83 atoms): 49 to 332 s each on 16 vCPUs (Intel Xeon)."]}